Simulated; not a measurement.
{"property": "nucleation of a metal on a surface: a small cluster, flat against heaped", "metal": "Ir", "atoms": 2, "substrate": "TiN(111), with a full layer of O in the places of the next N, and H on one O in three", "series": ["Ir clusters on TiN(111), with a full layer of O in the places of the next N, and H on one O in three, by the number of atoms", "Clusters of 2 atoms on TiN(111), with a full layer of O in the places of the next N, and H on one O in three, by the metal", "Clusters of 2 Ir atoms, by the substrate"], "slab": "The slab was cut from the bulk crystal, with 7 atomic layers, of which 4 are Ti. The lowest 3 are held at the bulk's places. A held layer of O covers its back. Its cell has 112 atoms. The full, ordered layer is an idealised ending.", "method": "Plane-wave PAW DFT, with a dipole correction, a 3×3 k-mesh and 0.15 eV of Gaussian smearing, from which the energies are extrapolated to none. r²SCAN+rVV10 (cutoff 570 eV) chose the structures. RPBE (510 eV) and PBEsol (510 eV) relaxed those again wherever they give a value, with no wider search. All are on r²SCAN+rVV10's lattice. In the DFT code each final energy had a search for lower electronic states with collinear spins, which doesn't try every magnetic order. There is no spin–orbit, zero-point or thermal term, and no vibrations were calculated. The free atom is in each method's lowest state, which needn't be the real atom's.", "search": "The learned potentials PET-MAD-S v1.6.0 and PET-OMat-S v1.0.0 (with D3) and a third one relaxed 350 random, grown and altered starts, and any that split or came within 4.3 Å of its periodic image was dropped. r²SCAN+rVV10 at 450 eV on a 2×2 k-mesh shifted off Γ began to relax 19 of their low structures, and went on with 9, of which 4 had the full settings. A potential also chose some of the relaxations' steps, but every structure here ends on DFT's own forces (at most 0.06 eV/Å, or 0.08 in the other relaxed methods).", "definitions": "A cluster is heaped if an atom sits on top of others, or stands over 1.2 Å above one and clearly further from the slab, so an upright one counts. Any other is called flat, and can be tilted, puckered or even three-dimensional. Either may be a saddle. One under which a bond of the slab has parted counts apart, as reacted. Reactions, alloying and defects weren't searched for. But for their difference, the energies are of the lower of flat and heaped, and a positive binding is a gain.", "known_errors": "This method missed our own marks against measurements. In r²SCAN+rVV10, dimers' binding on metals had a median error of 47% (0.09 eV; always guessing the measured median gives 34%), too strong in 6 of 14, with the right sign in 10 of 11 changes over 0.1 eV. Lone atoms' binding, nearly all on metals, had a median error of 26% (0.53 eV; always guessing the measured median gives 15%), too strong in 21 of 26, with the right sign in 48 of 62 changes over 0.1 eV. Whether the flat cluster of six is the lower gave the observed wetting in 50 of 59 pairs, and wrongly said 'wets' in 9 and 'does not wet' in 0, while guessing that metals alone are wetted gets 50. No nitride, silica or passivated face was among these. A search of twice the effort from another seed, on 25 random pairs of this sort, ended over 0.1 eV lower for 8 of 129 structures and as much higher for 1 (by at most 1.2 eV, or 11% of that one's binding against free atoms). It found 6 forms that the first hadn't, and missed 3. With a denser mesh (and a metal one layer thicker) or a wider sheet, the binding per atom of 12 clusters of four against free atoms moved by at most 0.09 eV (2%). Heaped less flat moved by at most 0.11 eV (10% of its mean size), but for one case whose new search missed the lowest heap, by 2.0 eV.", "doubts": ["Some of these results are doubtful; see the notes after them."], "energies_eV": {"heaped less flat, for the whole cluster (positive if flat is lower)": {"r²SCAN+rVV10": 0.06, "PBEsol": 0.3}, "binding per atom, against lone adatoms": {"r²SCAN+rVV10": 1.66}, "binding of the last atom, against a lone adatom": {"r²SCAN+rVV10": 3.32}, "energy per atom over the bulk metal": {"r²SCAN+rVV10": 4.55, "PBEsol": 4.67}, "binding per atom, against free atoms": {"r²SCAN+rVV10": 3.03, "PBEsol": 3.71}}, "agreement_on_the_sign": {"heaped less flat, for the whole cluster (positive if flat is lower)": "all 2 methods agree"}, "changes_of_form": ["In RPBE the flat cluster didn't converge."], "reacted_over_the_lowest_intact_in_r²SCAN+rVV10_eV": -3.14, "structures_in_r²SCAN+rVV10": {"surface_cell_ang": [[10.35, 0.0], [-5.17, 8.96]], "flat": {"shape": "a line", "raised_atoms": 0, "distances_between_neighbours_ang": [2.28], "each_atom's_nearest_in_the_slab_ang": ["H 2.14, O 2.17", "O 1.95"], "heights_over_the_clean_slab's_highest_atom_but_H_ang": [1.71, 1.39], "largest_move_of_a_slab_atom_but_H_ang": 0.36, "bader_charge_e": -0.1, "atoms'_Hirshfeld_moments_muB": [1.8, 1.0], "moment_of_the_cell_muB": 2.9, "work_function_eV": 4.41, "binding_within_the_cluster_lifted_off_and_frozen_eV": 3.98, "binding_of_that_frozen_cluster_to_the_slab_eV": 2.08, "distance_to_its_periodic_image_ang": 8.1, "atoms_from_its_middle_ang": ["Ir -0.74 -0.85 0.16", "Ir 0.74 0.85 -0.16"], "nearest_slab_atoms_ang": ["O 1.57 1.91 -1.58", "H 1.11 -1.54 -0.67", "O -1.47 0.09 -1.65", "Ti -0.32 1.54 -2.48", "O -1.28 -2.89 -1.64", "Ti 2.17 0.18 -2.47", "Ti -0.44 -1.36 -2.60", "O 1.46 -1.54 -1.62", "H -1.28 3.20 -0.58", "H -3.88 -1.32 -0.60", "O -1.27 3.17 -1.55"]}, "heaped": {"shape": "a line", "raised_atoms": 1, "distances_between_neighbours_ang": [2.24], "each_atom's_nearest_in_the_slab_ang": ["H 3.21", "O 2.06, H 2.14"], "heights_over_the_clean_slab's_highest_atom_but_H_ang": [3.85, 1.84], "largest_move_of_a_slab_atom_but_H_ang": 0.06, "bader_charge_e": 0.02, "atoms'_Hirshfeld_moments_muB": [2.3, 1.5], "moment_of_the_cell_muB": 3.9, "work_function_eV": 4.29, "binding_within_the_cluster_lifted_off_and_frozen_eV": 4.07, "binding_of_that_frozen_cluster_to_the_slab_eV": 1.92, "distance_to_its_periodic_image_ang": 9.6, "atoms_from_its_middle_ang": ["Ir 0.22 0.44 1.01", "Ir -0.22 -0.44 -1.01"], "nearest_slab_atoms_ang": ["O -0.58 -1.13 -2.91", "H -0.51 1.47 -1.94", "O -0.59 1.89 -2.87", "O 2.03 0.38 -2.97", "Ti 0.33 0.35 -4.01", "H 1.96 -2.54 -1.88"]}, "reacted": {"shape": "a line", "distances_between_neighbours_ang": [2.33], "each_atom's_nearest_in_the_slab_ang": ["H 1.53, H 1.54", "H 1.58, O 2.11, O 2.23"], "heights_over_the_clean_slab's_highest_atom_but_H_ang": [3.08, 1.42], "slab_bonds_parted": {"H–O": 3}, "largest_move_of_a_slab_atom_but_H_ang": 0.18, "bader_charge_e": 0.52, "atoms'_Hirshfeld_moments_muB": [0.5, 0.5], "moment_of_the_cell_muB": 1.0, "work_function_eV": 4.58, "distance_to_its_periodic_image_ang": 8.9, "atoms_from_its_middle_ang": ["Ir -0.82 0.00 0.83", "Ir 0.82 0.00 -0.83"], "nearest_slab_atoms_ang": ["H -2.02 0.33 -0.07", "H -1.37 -1.44 0.79", "H 1.78 0.69 0.21", "O 2.16 0.68 -2.31", "O -0.55 -0.88 -2.36", "Ti 0.37 0.68 -3.22", "O -0.54 2.24 -2.42", "O 2.09 -2.32 -2.40"]}}, "lone_adatom": {"binding_against_the_free_atom_eV": {"r²SCAN+rVV10": 1.37, "RPBE": 0.76}, "in_r²SCAN+rVV10": {"each_atom's_nearest_in_the_slab_ang": ["O 1.93"], "heights_over_the_clean_slab's_highest_atom_but_H_ang": [1.84], "largest_move_of_a_slab_atom_but_H_ang": 0.06, "bader_charge_e": -0.02, "atoms'_Hirshfeld_moments_muB": [1.1], "moment_of_the_cell_muB": 1.1, "work_function_eV": 4.24}}, "free_atom's_unpaired_electrons": {"r²SCAN+rVV10": 3.0, "RPBE": 3.0, "PBEsol": 3.0}, "bulk_metal_cohesive_energy_eV": {"r²SCAN+rVV10": 7.58, "RPBE": 6.53, "PBEsol": 8.38}, "clean_slab_in_r²SCAN+rVV10": {"work_function_eV": 3.55}, "notes_on_the_results": {"doubts": ["With 1 and 2 Ir a reacted structure lies lower in r²SCAN+rVV10, so the intact ones that the energies use are only metastable."]}, "run_times": ["relaxations with a learned potential, and not DFT, 6 runs (113 to 114 atoms): 1 to 15 s each on one shared H100.", "search for a cluster's structures on the learned potential PET-MAD-S v1.6.0, 2 runs (113 to 114 atoms): 983 to 1,290 s each on 8 vCPUs (AMD EPYC).", "search for a cluster's structures on the learned potential PET-OMat-S v1.0.0, 2 runs (113 to 114 atoms): 305 to 332 s each on 8 vCPUs (AMD EPYC, Intel Xeon).", "r²SCAN+rVV10 points of a first look at a cluster, in the DFT code, 10 runs (113 to 114 atoms): 206 to 691 s each on 16 vCPUs (AMD EPYC, Intel Xeon, Intel Xeon 6975P-C, Intel Xeon Platinum 8259CL).", "r²SCAN+rVV10 points of a first look at a cluster (first steps chosen on PET-MAD-S v1.6.0, corrected to them), in the DFT code, 8 runs (113 to 114 atoms): 130 to 448 s each on 16 vCPUs (AMD EPYC, Intel Xeon, Intel Xeon 6975P-C).", "r²SCAN+rVV10 points of a first look at a cluster (first steps chosen on PET-OMat-S v1.0.0, corrected to them), in the DFT code, 11 runs (113 to 114 atoms): 125 to 659 s each on 16 vCPUs (AMD EPYC, AMD EPYC 9755, Intel Xeon, Intel Xeon 6975P-C).", "r²SCAN+rVV10 points that relax a cluster (first steps chosen on PET-MAD-S v1.6.0, corrected to them), in the DFT code, 2 runs (114 atoms): 282 to 602 s each on 16 vCPUs (Intel Xeon, Intel Xeon 6975P-C).", "r²SCAN+rVV10 points that relax a cluster (first steps chosen on PET-OMat-S v1.0.0, corrected to them), in the DFT code, 7 runs (113 to 114 atoms): 177 to 1,685 s each on 16 vCPUs (AMD EPYC, Intel Xeon).", "r²SCAN+rVV10 points that relax a cluster, in the DFT code (114 atoms): 2,994 s on 16 vCPUs (Intel Xeon).", "r²SCAN+rVV10 points that relax a cluster, with the search for lower states (first steps chosen on PET-MAD-S v1.6.0, corrected to them), in the DFT code, 5 runs (113 to 114 atoms): 881 to 3,267 s each on 32 vCPUs (AMD EPYC 9755, Intel Xeon).", "r²SCAN+rVV10 points that relax a cluster, with the search for lower states, in the DFT code, 6 runs (113 to 114 atoms): 944 to 6,108 s each on 32 vCPUs (AMD EPYC, AMD EPYC 9755, Intel Xeon).", "RPBE points that relax a cluster, with the search for lower states (first steps chosen on PET-MAD-S v1.6.0, corrected to them), in the DFT code (114 atoms): 1,347 s on 32 vCPUs (Intel Xeon).", "RPBE points that relax a cluster, with the search for lower states, in the DFT code, 4 runs (113 to 114 atoms): 631 to 2,557 s each on 32 vCPUs (AMD EPYC 9755, Intel Xeon).", "PBEsol points that relax a cluster, with the search for lower states (first steps chosen on PET-MAD-S v1.6.0, corrected to them), in the DFT code (114 atoms): 797 s on 32 vCPUs (AMD EPYC 9755).", "r²SCAN+rVV10 single points of a cluster lifted off its slab, with the search for lower states, in the DFT code, 2 runs (2 atoms): 171 to 260 s each on 8 vCPUs (AMD EPYC 9755, Intel Xeon).", "PBEsol points that relax a cluster, with the search for lower states, in the DFT code, 3 runs (113 to 114 atoms): 662 to 1,915 s each on 32 vCPUs (AMD EPYC 9755, Intel Xeon).", "r²SCAN+rVV10 relaxation of a clean slab (112 atoms): 1,338 s on 16 vCPUs (Intel Xeon).", "test of whether clusters break a slab's bonds, on the learned potential PET-MAD-S v1.6.0 (116 atoms): 232 s on 4 vCPUs (Intel Xeon).", "test of whether clusters break a slab's bonds, on the learned potential PET-OMat-S v1.0.0 (116 atoms): 202 s on 4 vCPUs (Intel Xeon).", "drawing of a cluster's random starts, 14 runs (113 to 118 atoms): 2 to 4 s each on 4 vCPUs (AMD EPYC, Intel Xeon).", "r²SCAN+rVV10 points that relax a cluster, with the search for lower states (first steps chosen on PET-OMat-S v1.0.0, corrected to them), in the DFT code, 2 runs (113 atoms): 1,264 to 2,568 s each on 32 vCPUs (AMD EPYC, Intel Xeon).", "RPBE relaxation of a clean slab, 2 runs (112 atoms): 77 to 410 s each on 16 vCPUs (AMD EPYC, Intel Xeon 6975P-C).", "PBEsol relaxation of a clean slab, 2 runs (112 atoms): 37 to 466 s each on 16 vCPUs (AMD EPYC, Intel Xeon).", "r²SCAN+rVV10 single point of a clean slab, with the search for lower states, in the DFT code (112 atoms): 1,748 s on 16 vCPUs (AMD EPYC 9755).", "r²SCAN+rVV10 states of a free atom in the DFT code (1 atoms): 242 s on 8 vCPUs (AMD EPYC).", "r²SCAN+rVV10 relaxation of a bulk metal in the DFT code (1 atoms): 12 s on 8 vCPUs (AMD EPYC).", "RPBE single point of a clean slab, with the search for lower states, in the DFT code (112 atoms): 424 s on 16 vCPUs (Intel Xeon).", "RPBE states of a free atom in the DFT code (1 atoms): 68 s on 8 vCPUs (AMD EPYC).", "RPBE relaxation of a bulk metal in the DFT code (1 atoms): 8 s on 8 vCPUs (AMD EPYC).", "PBEsol single point of a clean slab, with the search for lower states, in the DFT code (112 atoms): 384 s on 16 vCPUs (Intel Xeon).", "PBEsol states of a free atom in the DFT code (1 atoms): 33 s on 8 vCPUs (AMD EPYC).", "PBEsol relaxation of a bulk metal in the DFT code (1 atoms): 8 s on 8 vCPUs (AMD EPYC)."]}